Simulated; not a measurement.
{"material": "P4/mmm BaNb₄O₆(001) on Pnnm RuAs₂(101)", "family": "metals on semiconductors and insulators", "design": {"substrate": "RuAs2", "film": "BaNb4O6", "fit": 1}, "method": "One abrupt interface between two stoichiometric slabs in vacuum, at 0 K, with the film strained to the substrate. Indices are on the axes of each space group's standard setting. Each crystal was relaxed beforehand in r²SCAN+rVV10 in VASP. The learned potential PET-MAD ranked its faces and endings, and with D3 chose the arrangement, and but for magnetic metals and some other magnets set the film's thinning and inner displacements and each slab's far face, which DFT holds as they are. r²SCAN+rVV10 in our DFT code (PAW, 480 eV, dipole correction) relaxed up to 6 Å on each side of the interface, and the same atoms of each slab alone, for up to three pairs of endings. The values are those of the pair with the highest work of separation less the cost of its two cuts, which is the potential's less what the bare slabs gain in DFT. Band edges are those of the unstrained bulk crystals in HSE06, plus any spin–orbit shift from r²SCAN in VASP, lined up by the atoms' potentials in each slab's middle, and followed to the interface along any field there.", "check_against_measurements": {"summary": "The barriers were compared with published measurements on 249 pairs, whatever face was measured and with a pair's two barriers related by its measured gap, and were 0.45 eV off for electrons and 0.53 for holes (root mean square), with the largest misses on wide gaps. Their differences between two substrates under one metal beat predicting none, though for electrons only narrowly without the gaps of over 5 eV, but those between two metals on one substrate didn't: they were 0.44 eV off against 0.38, though 70% of those measured at 0.2 eV or more had the right sign. The works were compared with those of 62 pairs, mostly from liquid drops on ceramics or glass and then raised by 28% (the median by which the solid metals' calculated surface energies exceed their liquids' measured surface tensions), and were 0.76 J/m² too high on average, most of all on nitrides, SiC and diamond, and their differences were worse than predicting none (1.04 against 0.54 J/m²). The dipole is unchecked. Where two metals' barriers were calculated to differ by 0.65 eV or more, the measured difference was typically a third of that, so a ranking of metals is the calculation's, and may not hold in real contacts. The 25 electron barriers that were calculated at 0.6 eV or less, with 1.5 eV or more for holes, were 0.5 eV too low on average. About a fifth of the library was added after this comparison: most of its magnets, ordered alloys and semimetals, every crystal of over 24 atoms, and those with Pr, Nd or a noble gas. Eleven electron barriers with those metals, seven of them Cr's, were then 0.77 eV off, or 0.43 without Cr on BN, which was 2.2 eV too low. Three more were stopped unfinished.", "properties": {"electron barrier": {"bar": "missed, with an error in a change of substrate of 0.63 eV, against a bar of 0.40 and 1.31 for predicting no change", "least_change_taken_as_resolved": "0.65 eV"}, "hole barrier": {"bar": "missed, with an error in a change of substrate of 0.80 eV, against a bar of 0.40 and 1.71 for predicting no change", "least_change_taken_as_resolved": "0.8 eV"}}, "failed": {"a barrier's change between two metals on one substrate": "an error of 0.44 eV, against a bar of 0.40 and 0.38 for predicting no change", "work of separation": "an error in a change of 1.04 J/m², against a bar of 0.45 and 0.54 for predicting no change"}}, "known_limit": "Against measurements of liquid metals on crystals with a gap, this method's works of separation did worse than predicting no change. They are those of ideal, clean faces, and can be many times the measured ones, above all on diamond, SiC and nitrides.", "warnings": ["Nothing tests how far the two crystals would react in time, or whether this interface could be grown. Other faces, endings or oxygen contents can give very different values."], "caution": "Some of these results are doubtful; see the notes after them.", "substrate": {"formula": "RuAs2", "space_group": "Pnnm", "lattice_lengths_A": [5.427, 6.193, 2.992], "face": "(101)", "cells_in_the_ending": 1, "outer_planes_before_relaxing": "As₂, Ru₂ at 0.4 Å, As₂ at 0.9 Å, As₂ at 2.6 Å", "on_the_relaxed_bare_face": "each element's outermost atom lies at a depth of 0.0 Å for As and 0.4 Å for Ru", "hse06_gap_eV": 1.0, "r2scan_rvv10_gap_without_spin_orbit_coupling_eV": 0.62, "spin_orbit_coupling_included": true, "bare_ionisation_energy_eV": 5.33, "bare_electron_affinity_eV": 4.33}, "film": {"formula": "BaNb4O6", "space_group": "P4/mmm", "lattice_lengths_A": [4.181, 4.181, 8.195], "face": "(001)", "cells_in_the_ending": 1, "outer_planes_before_relaxing": "NbO₂, Nb₂O at 2.1 Å", "on_the_relaxed_bare_face": "each element's outermost atom lies at a depth of 0.0 Å for O, 0.1 Å for Nb and 6.0 Å for Ba", "note": "The lattice lengths are the unstrained crystal's, and the bare levels the strained film's.", "bare_work_function_eV": 3.6}, "fit": "2 cells of BaNb₄O₆(001) on 1 of RuAs₂(101), with [1-10] along [010], in 38.4 Å² and 98 atoms; the film is strained by +4.8% and +4.7% in the plane and −3.4% along its normal", "values": {"electron_barrier_eV": 0.27, "hole_barrier_eV": 0.73, "work_of_separation_J_per_m2": 1.33, "shortest_distance_across_A": 2.49, "interface_dipole_eV": -1.0}, "standard_errors": {}, "definitions": {"electron_barrier_eV": "The substrate's conduction edge less the Fermi level.", "hole_barrier_eV": "The Fermi level less the substrate's valence edge.", "work_of_separation_J_per_m2": "The energy to part the interface into two relaxed slabs, with the film still strained.", "shortest_distance_across_A": "The shortest distance between an atom of the substrate and one of the film.", "interface_dipole_eV": "How far joining raises the film's levels against the substrate's, from where a common vacuum level puts them."}, "search": ["the learned potential PET-MAD, with D3's dispersion, relaxed 30 placings of 2 pairs of endings, and has a work of separation of 1.46 J/m² for this one", "RuAs₂ ends, before relaxing and in one cell of its face, in As₂, Ru₂ at 0.4 Å, As₂ at 0.9 Å, As₂ at 2.6 Å", "BaNb₄O₆ ends, before relaxing and in one cell of its face, in NbO₂, Nb₂O at 2.1 Å"], "other_endings": ["in the same DFT with BaNb₄O₆ ending in BaO, NbO₂ at 2.0 Å, which ranks 0.33 J/m² behind: electron barrier 0.62 eV, hole barrier 0.38 eV, dipole −3.41 eV and work of separation 0.99 J/m², with a bare work function of 1.54 eV for BaNb₄O₆ and O–As nearest across (its joined cell's furthest atom, of As, moved 0.24 Å; less sure, for states deep in a bare slab's gap)"], "bonding": "shortest distance across 2.49 Å (Nb–Ru, the film's atom first); contacts within 1.17 times their covalent radii and 0.7 Å of both atoms' shortest: Nb–Ru 5.2 per nm² at 2.49–2.78 Å", "structure": {"cell_A": [[6.193, 0.0, 0.0], [0.0, 6.197, 0.0], [0.0, 0.0, 51.2]], "symbols": "As As Ru Ru As As As As Ru Ru As As As As Ru Ru As As As As Ru Ru As As As As Ru Ru As As As As Ru Ru As As As As Ru Ru As As As As Ru Ru As As As As Ru Ru As As Ba O O O Nb Nb Nb O Nb O O Ba O O O Nb Nb Nb O Nb O O Ba O O O Nb Nb Nb O Nb O O Ba O O O Nb Nb Nb O Nb O O", "substrate_atoms": 54, "positions_from_the_learned_potential_A": [[2.25, 4.58, 6.63], [0.85, 1.48, 6.64], [0.07, 5.45, 7.11], [3.03, 2.35, 7.11], [3.94, 0.09, 7.22], [5.35, 3.19, 7.22], [2.27, 3.12, 9.2], [0.83, 0.02, 9.2], [6.18, 3.92, 9.63], [3.11, 0.82, 9.63], [3.94, 4.77, 10.03], [5.35, 1.67, 10.03], [2.27, 1.66, 11.78], [0.83, 4.76, 11.78], [0.0, 2.47, 12.22], [3.1, 5.57, 12.22], [3.92, 3.28, 12.67], [5.37, 0.18, 12.67], [2.27, 0.21, 14.4], [0.83, 3.31, 14.4], [0.0, 1.02, 14.84], [3.1, 4.12, 14.84], [3.92, 1.83, 15.29], [5.37, 4.93, 15.29], [2.27, 4.97, 17.02], [0.83, 1.87, 17.02], [0.0, 5.78, 17.46], [3.1, 2.68, 17.46], [3.92, 0.39, 17.91], [5.37, 3.49, 17.91], [2.27, 3.52, 19.64], [0.83, 0.42, 19.64], [0.0, 4.33, 20.08], [3.1, 1.23, 20.08], [3.92, 5.14, 20.53], [5.37, 2.04, 20.53], [2.27, 2.08, 22.26], [0.83, 5.18, 22.26], [0.0, 2.89, 22.7], [3.1, 5.99, 22.7], [3.92, 3.7, 23.15], [5.37, 0.6, 23.15], [2.26, 0.6, 24.89], [0.84, 3.7, 24.89], [0.01, 1.44, 25.31], [3.09, 4.54, 25.31], [3.92, 2.24, 25.71], [5.37, 5.34, 25.71], [2.25, 5.31, 27.68], [0.85, 2.21, 27.67], [6.14, 6.17, 27.86], [3.16, 3.07, 27.86], [3.93, 0.83, 28.22], [5.36, 3.92, 28.21], [3.14, 6.15, 44.37], [3.11, 3.03, 44.57], [4.68, 4.59, 42.73], [1.59, 4.6, 42.73], [3.13, 3.05, 42.61], [4.69, 4.61, 40.62], [1.58, 4.6, 40.62], [3.13, 6.15, 40.66], [3.13, 3.05, 38.7], [4.68, 4.6, 38.57], [1.59, 4.6, 38.56], [3.14, 6.15, 36.67], [3.13, 3.04, 36.68], [4.68, 4.6, 34.81], [1.59, 4.6, 34.8], [3.14, 3.05, 34.67], [4.71, 4.61, 32.71], [1.58, 4.59, 32.7], [3.13, 6.15, 32.74], [3.1, 3.05, 30.66], [4.63, 4.59, 30.72], [1.56, 4.6, 30.68], [0.04, 3.06, 44.37], [0.02, 6.13, 44.57], [1.58, 1.49, 42.73], [4.69, 1.5, 42.73], [0.04, 6.15, 42.61], [1.59, 1.51, 40.62], [4.68, 1.5, 40.62], [0.03, 3.05, 40.66], [0.03, 6.15, 38.7], [1.58, 1.5, 38.57], [4.68, 1.5, 38.56], [0.04, 3.05, 36.67], [0.03, 6.14, 36.68], [1.59, 1.49, 34.8], [4.69, 1.51, 34.81], [0.04, 6.15, 34.67], [1.59, 1.53, 32.7], [4.66, 1.47, 32.71], [0.04, 3.05, 32.75], [0.1, 6.14, 30.66], [1.58, 1.46, 30.68], [4.68, 1.55, 30.72]], "relaxed_positions_A": [[2.25, 4.58, 6.63], [0.85, 1.48, 6.64], [0.07, 5.45, 7.11], [3.03, 2.35, 7.11], [3.94, 0.09, 7.22], [5.35, 3.19, 7.22], [2.27, 3.12, 9.2], [0.83, 0.02, 9.2], [6.18, 3.92, 9.63], [3.11, 0.82, 9.63], [3.94, 4.77, 10.03], [5.35, 1.67, 10.03], [2.27, 1.66, 11.78], [0.83, 4.76, 11.78], [0.0, 2.47, 12.22], [3.1, 5.57, 12.22], [3.92, 3.28, 12.67], [5.37, 0.18, 12.67], [2.27, 0.21, 14.4], [0.83, 3.31, 14.4], [0.0, 1.02, 14.84], [3.1, 4.12, 14.84], [3.92, 1.83, 15.29], [5.37, 4.93, 15.29], [2.27, 4.97, 17.02], [0.83, 1.87, 17.02], [0.0, 5.78, 17.46], [3.1, 2.68, 17.46], [3.92, 0.39, 17.91], [5.37, 3.49, 17.91], [2.27, 3.52, 19.64], [0.83, 0.42, 19.64], [0.0, 4.33, 20.08], [3.1, 1.23, 20.08], [3.92, 5.14, 20.53], [5.37, 2.04, 20.53], [2.27, 2.08, 22.26], [0.83, 5.18, 22.26], [0.0, 2.89, 22.7], [3.1, 5.99, 22.7], [3.92, 3.7, 23.15], [5.37, 0.6, 23.15], [2.26, 0.6, 24.89], [0.84, 3.7, 24.88], [0.01, 1.44, 25.33], [3.09, 4.53, 25.32], [3.93, 2.23, 25.71], [5.36, 5.33, 25.7], [2.21, 5.28, 27.65], [0.84, 2.18, 27.68], [6.11, 6.15, 27.9], [3.13, 3.06, 27.95], [3.92, 0.8, 28.18], [5.37, 3.93, 28.21], [3.16, 6.21, 44.45], [3.14, 3.09, 44.65], [4.7, 4.65, 42.82], [1.62, 4.66, 42.82], [3.16, 3.11, 42.69], [4.72, 4.67, 40.71], [1.61, 4.66, 40.71], [3.16, 6.2, 40.75], [3.16, 3.11, 38.79], [4.71, 4.66, 38.65], [1.62, 4.66, 38.65], [3.16, 6.21, 36.76], [3.16, 3.1, 36.76], [4.7, 4.65, 34.85], [1.62, 4.64, 34.88], [3.16, 3.1, 34.73], [4.74, 4.73, 32.78], [1.55, 4.69, 32.8], [3.15, 6.2, 32.79], [3.14, 3.1, 30.44], [4.48, 4.48, 30.81], [1.6, 4.66, 30.74], [0.07, 3.11, 44.45], [0.05, 6.18, 44.65], [1.61, 1.55, 42.82], [4.71, 1.56, 42.82], [0.06, 6.21, 42.69], [1.62, 1.57, 40.71], [4.7, 1.56, 40.71], [0.06, 3.11, 40.75], [0.06, 6.2, 38.79], [1.61, 1.56, 38.65], [4.71, 1.56, 38.65], [0.07, 3.11, 36.76], [0.06, 6.2, 36.76], [1.62, 1.56, 34.88], [4.7, 1.56, 34.85], [0.07, 6.21, 34.74], [1.54, 1.53, 32.81], [4.74, 1.48, 32.77], [0.05, 3.1, 32.77], [0.32, 6.2, 30.65], [1.6, 1.52, 30.74], [4.5, 1.71, 30.81]], "largest_force_eV_per_A": 0.076}, "notes_on_the_results": {"warnings": ["The slab of RuAs₂ carries a field, by which its levels are put 0.32 eV lower at the interface than in its middle. The values are less sure for that.", "Alone, the slab of RuAs₂ has states deep in its gap, as a face that isn't fully reconstructed does. Its bare levels, the dipole and the work may therefore be far from a real surface's, and so may the line-up where the crystals hardly bond."]}, "run_times": ["structure search with the learned potential PET-MAD and D3 (98 atoms): 178 s on 16 vCPUs (AMD EPYC).", "r²SCAN+rVV10 potentials and edges of a bulk crystal in our DFT code (6 atoms): 9 s on 16 vCPUs (AMD EPYC).", "HSE06 band edges of a bulk crystal in our DFT code (6 atoms): 8 s on 16 vCPUs (AMD EPYC).", "r²SCAN+rVV10 relaxation of a slab in our DFT code, 5 runs (44 to 98 atoms): 143 to 1,322 s each on 16 vCPUs (Intel Xeon).", "r²SCAN+rVV10 single point of a slab in our DFT code, 5 runs (44 to 98 atoms): 43 to 457 s each on 16 vCPUs (Intel Xeon)."]}